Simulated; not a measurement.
{"title": "Ordered monolayers of R–NH₂ (R = dodecyl) on bare TiC(100)", "method": "Plane-wave PAW DFT in VASP 6.6.1, at 0 K with no vibrations. rev-vdW-DF2 relaxed the structures, and r²SCAN+rVV10, optB88-vdW and BEEF-vdW are single points on those. The three vdW-DFs use VASP's recommended PAW datasets at 500 eV, and r²SCAN+rVV10 harder ones at 600 eV. The single points have real-space projectors, a dipole correction and on a metal a finer mesh of k-points than the relaxations. Smearing is Gaussian, of 0.15 eV on a metal and otherwise 0.03, and energies are extrapolated to none. At each density, rigid molecules with extended chains were packed from random starts, the learned potential PET-MAD-S with D3 relaxed and varied the best of those, and DFT relaxed the lowest few. The free molecule is the lowest of up to four conformers, with its chain extended.", "known_errors": "This kind of calculation missed our marks against measured monolayers, each of which was compared at its measured density, or else at the one with the lowest energy per molecule. For 33 layers the change of work function was off by 0.5 to 0.6 eV (69 to 87%, by the functional), mostly too negative, which is about as poor as guessing one value. Only 8 of those were measured from a clean face, and there rev-vdW-DF2 was off by 0.4 eV (56%). The tilts of 22 were off by 23° (109%), mostly too large. The thicknesses of 13 were off by 18%, and the densities of 18 by 19%, both mostly too small. The energies are unchecked. A second, harder search of 55 random layers found a packing over 0.1 eV lower for 3 of them, by up to 0.3 eV (16%). It moved their changes of work function, which depend strongly on the packing, by about 0.14 eV (12%) on average, and by up to 1.6 eV. Finer k-points moved 16 layers' energies by at most 0.02 eV (0.3% on average). The layer is a perfect crystal with at most three molecules in its cell, on a flat face. So small a cell can space the heads unevenly, which overstates a layer's crowding. A real layer has disordered chains, domains and pinholes, and may rebuild the face, as thiolates do on Cu, Ag and Au by binding adatoms. The search started from the stated form of the head, with acidic protons free to move, so another form may be lower. No barrier to forming the layer, or to its falling apart, was calculated. The energies leave out the entropy that a gas loses on binding, and any solvent, so they don't by themselves say which density forms. ", "face": {"name": "bare TiC(100)", "made": "The slab was cut from the bulk crystal, with 4 atomic layers. The lowest 2 are held at the bulk's places. It keeps the lattice constants of r²SCAN+rVV10, and was relaxed again in each layer's own cell.", "known_error": "This slab is thin: with four more planes, two layers' changes of work function moved by 0.10 and 0.06 eV (5 and 19%), and the energy moved by at most 0.05 eV (4%)."}, "molecule": {"formula": "C₁₂H₂₇N", "smiles": "NCCCCCCCCCCCC", "R": "dodecyl"}, "equation": "R–NH₂ → RNH₂*", "notation": "* marks what is on the face, and a negative energy is downhill from the clean face and the gas. A tilt is from the face's normal, and the thickness runs from the clean face's highest atom to each molecule's highest, both other than H, and is averaged over the cell's molecules. The change of work function is that of the vacuum level over the face, against that under the slab.", "layers": [{"molecules_per_nm²": 5.36, "area_per_molecule_Å²": 18.7, "molecules_in_the_cell": 1, "k_points": "10×10", "energy_of_the_equation_per_molecule_eV": {"rev-vdW-DF2": -1.68, "r²SCAN+rVV10": -1.78, "optB88-vdW": -2.14, "BEEF-vdW": -1.15}, "energy_per_area_in_rev-vdW-DF2_eV_per_nm²": -9.0, "change_of_work_function_eV": {"rev-vdW-DF2": -2.58, "r²SCAN+rVV10": -2.63, "optB88-vdW": -2.59, "BEEF-vdW": -2.54}, "work_function_of_the_clean_slab_eV": {"rev-vdW-DF2": 4.66, "r²SCAN+rVV10": 4.54, "optB88-vdW": 4.69, "BEEF-vdW": 4.64}, "tilt_of_each_tail_degrees": [23], "thickness_Å": 16.3, "gauche_bonds_within_the_cell's_tails": 0, "each_molecule's_bonds_to_the_face_Å": ["N–Ti 2.35"], "packings_relaxed_with_the_potential": 61, "DFT's_other_packings_above_it_eV_per_molecule": [0.0, 0.05]}, {"molecules_per_nm²": 4.29, "area_per_molecule_Å²": 23.3, "molecules_in_the_cell": 2, "k_points": "6×6", "energy_of_the_equation_per_molecule_eV": {"rev-vdW-DF2": -1.73, "r²SCAN+rVV10": -1.81, "optB88-vdW": -2.17, "BEEF-vdW": -1.28}, "energy_per_area_in_rev-vdW-DF2_eV_per_nm²": -7.4, "change_of_work_function_eV": {"rev-vdW-DF2": -2.3, "r²SCAN+rVV10": -2.34, "optB88-vdW": -2.29, "BEEF-vdW": -2.24}, "work_function_of_the_clean_slab_eV": {"rev-vdW-DF2": 4.71, "r²SCAN+rVV10": 4.55, "optB88-vdW": 4.7, "BEEF-vdW": 4.65}, "tilt_of_each_tail_degrees": [41, 41], "thickness_Å": 13.9, "gauche_bonds_within_the_cell's_tails": 0, "each_molecule's_bonds_to_the_face_Å": ["N–Ti 2.39", "N–Ti 2.33"], "packings_relaxed_with_the_potential": 80, "DFT's_other_packings_above_it_eV_per_molecule": [0.01, 0.02]}, {"molecules_per_nm²": 3.57, "area_per_molecule_Å²": 28.0, "molecules_in_the_cell": 1, "k_points": "6×10", "energy_of_the_equation_per_molecule_eV": {"rev-vdW-DF2": -1.79, "r²SCAN+rVV10": -1.93, "optB88-vdW": -2.25, "BEEF-vdW": -1.17}, "energy_per_area_in_rev-vdW-DF2_eV_per_nm²": -6.4, "change_of_work_function_eV": {"rev-vdW-DF2": -1.99, "r²SCAN+rVV10": -2.02, "optB88-vdW": -2.0, "BEEF-vdW": -1.96}, "work_function_of_the_clean_slab_eV": {"rev-vdW-DF2": 4.72, "r²SCAN+rVV10": 4.56, "optB88-vdW": 4.71, "BEEF-vdW": 4.66}, "tilt_of_each_tail_degrees": [54], "thickness_Å": 11.2, "gauche_bonds_within_the_cell's_tails": 0, "each_molecule's_bonds_to_the_face_Å": ["N–Ti 2.34"], "packings_relaxed_with_the_potential": 74, "DFT's_other_packings_above_it_eV_per_molecule": [0.0, 0.0]}], "between_the_densities": {"molecules_per_nm²_with_the_lowest_energy_per_molecule": {"rev-vdW-DF2": 3.57, "r²SCAN+rVV10": 3.57, "optB88-vdW": 3.57, "BEEF-vdW": 4.29}, "one_density_is_within_0.05_eV_of_the_lowest_in_every_method": false, "energy_of_each_added_molecule_eV": {"from 3.57 to 4.29 per nm²": {"rev-vdW-DF2": -1.4, "r²SCAN+rVV10": -1.2, "optB88-vdW": -1.8, "BEEF-vdW": -1.8}, "from 4.29 to 5.36 per nm²": {"rev-vdW-DF2": -1.5, "r²SCAN+rVV10": -1.7, "optB88-vdW": -2.0, "BEEF-vdW": -0.6}}, "note": "An added molecule's energy is a small difference between two layers, which magnifies their errors several times."}, "structure_of_one_layer": {"molecules_per_nm²": 4.29, "cell_Å": [[5.931, 3.389, 0.0], [-3.389, 5.931, 0.0], [0.0, 0.0, 42.0]], "atoms_Å": ["Ti -0.42 2.12 1.00 held", "C 1.69 2.54 1.00 held", "Ti 1.69 2.54 3.16 held", "C 3.81 2.97 3.16 held", "Ti 3.81 2.97 5.30", "C -0.00 -0.00 5.31", "Ti 0.01 -0.00 7.37", "C 2.98 7.22 7.52", "Ti 1.27 4.66 1.00 held", "C 3.39 5.08 1.00 held", "Ti 3.39 5.08 3.16 held", "C -0.42 2.12 3.16 held", "Ti -0.43 2.12 5.29", "C 1.70 2.54 5.31", "Ti 1.68 2.54 7.38", "C -1.28 6.35 7.50", "Ti 2.97 7.20 1.00 held", "C -0.85 4.24 1.00 held", "Ti -0.85 4.24 3.16 held", "C 1.27 4.66 3.16 held", "Ti 1.28 4.67 5.30", "C 3.39 5.09 5.32", "Ti 3.39 5.09 7.48", "C 3.82 2.96 7.53", "Ti -1.27 6.36 1.00 held", "C 0.85 6.78 1.00 held", "Ti 0.85 6.78 3.16 held", "C 2.97 7.20 3.16 held", "Ti 2.96 7.19 5.30", "C -0.85 4.24 5.31", "Ti -0.85 4.24 7.36", "C -0.41 2.11 7.49", "Ti 3.81 2.97 1.00 held", "C 0.00 0.00 1.00 held", "Ti 0.00 0.00 3.16 held", "C -1.27 6.36 3.16 held", "Ti -1.26 6.36 5.29", "C 0.85 6.78 5.32", "Ti 0.83 6.79 7.47", "C 1.26 4.64 7.52", "N -5.63 7.61 9.85", "C -4.87 8.65 10.57", "C -4.17 8.16 11.84", "C -3.31 9.22 12.53", "C -2.59 8.64 13.75", "C -1.69 9.63 14.49", "C -0.94 8.99 15.67", "C -0.02 9.96 16.42", "C 0.72 9.31 17.59", "C 1.65 10.27 18.33", "C 2.36 9.64 19.53", "C 3.30 10.61 20.25", "C 4.01 9.99 21.46", "H -6.45 7.31 10.39", "H -5.04 6.78 9.72", "H -4.11 9.03 9.86", "H -5.55 9.50 10.79", "H -4.92 7.76 12.55", "H -3.52 7.30 11.56", "H -2.57 9.62 11.81", "H -3.94 10.08 12.84", "H -3.34 8.23 14.46", "H -1.98 7.77 13.43", "H -2.30 10.48 14.86", "H -0.96 10.07 13.79", "H -0.35 8.13 15.30", "H -1.68 8.57 16.38", "H 0.72 10.38 15.71", "H -0.60 10.82 16.78", "H 1.30 8.44 17.22", "H -0.02 8.89 18.30", "H 2.40 10.67 17.62", "H 1.07 11.15 18.67", "H 2.93 8.76 19.20", "H 1.61 9.26 20.25", "H 4.05 10.99 19.53", "H 2.72 11.50 20.58", "H 4.60 9.11 21.16", "H 4.68 10.71 21.94", "H 3.28 9.66 22.21", "N 0.83 6.53 9.78", "C -0.14 7.16 10.71", "C 0.57 8.01 11.75", "C 1.33 7.24 12.83", "C 2.25 8.16 13.63", "C 2.98 7.49 14.79", "C 3.91 8.46 15.53", "C 4.63 7.83 16.72", "C 5.55 8.81 17.45", "C 6.27 8.18 18.65", "C 7.19 9.14 19.40", "C 7.90 8.50 20.58", "C 8.82 9.47 21.32", "H 0.79 5.51 9.76", "H 1.79 6.81 9.98", "H -0.84 7.78 10.11", "H -0.76 6.37 11.19", "H 1.29 8.66 11.20", "H -0.15 8.70 12.22", "H 0.60 6.74 13.51", "H 1.92 6.42 12.38", "H 2.99 8.60 12.93", "H 1.66 9.01 14.02", "H 3.57 6.63 14.41", "H 2.25 7.06 15.50", "H 3.32 9.33 15.88", "H 4.65 8.87 14.82", "H 3.88 7.43 17.43", "H 5.22 6.96 16.38", "H 4.96 9.68 17.79", "H 6.30 9.21 16.75", "H 5.51 7.78 19.35", "H 6.85 7.30 18.31", "H 6.61 10.02 19.75", "H 7.94 9.55 18.69", "H 7.15 8.10 21.29", "H 8.48 7.63 20.23", "H 8.26 10.32 21.73", "H 9.35 8.98 22.16", "H 9.59 9.88 20.64"]}, "run_times": ["rev-vdW-DF2 relaxation of a molecule in VASP, with the learned potential PET-MAD-S choosing the steps, 2 runs (40 atoms): 335 to 375 s each on 32 vCPUs (AMD EPYC).", "single points of a molecule in VASP, in rev-vdW-DF2, optB88-vdW, BEEF-vdW (40 atoms): 439 s on 32 vCPUs (AMD EPYC).", "single points of a molecule in VASP, in r²SCAN+rVV10 (40 atoms): 391 s on 32 vCPUs (AMD EPYC).", "search over packings with the learned potential PET-MAD-S and D3, 2 runs (56 to 64 atoms): 219 to 312 s each on 16 vCPUs (AMD EPYC).", "rev-vdW-DF2 relaxation in VASP, with the learned potential PET-MAD-S choosing the steps, 9 runs (56 to 120 atoms): 629 to 3,007 s each on 32 vCPUs (AMD EPYC, Intel Xeon).", "rev-vdW-DF2 relaxation in VASP, with the learned potential PET-MAD-S choosing the steps, 7 runs (16 to 40 atoms): 438 to 1,579 s each on 16 vCPUs (AMD EPYC, Intel Xeon).", "single points in VASP, in rev-vdW-DF2, optB88-vdW, BEEF-vdW, 4 runs (56 to 120 atoms): 1,333 to 3,059 s each on 32 vCPUs (AMD EPYC).", "single points in VASP, in r²SCAN+rVV10, 6 runs (16 to 120 atoms): 1,610 to 6,769 s each on 32 vCPUs (AMD EPYC, Intel Xeon).", "single points in VASP, in rev-vdW-DF2, with spin, 3 runs (56 to 120 atoms): 475 to 1,787 s each on 32 vCPUs (AMD EPYC, Intel Xeon).", "single points in VASP, in rev-vdW-DF2, optB88-vdW, BEEF-vdW, 4 runs (16 to 40 atoms): 1,824 to 3,763 s each on 16 vCPUs (AMD EPYC, Intel Xeon).", "search over packings with the learned potential PET-MAD-S and D3 (120 atoms): 540 s on 32 vCPUs (Intel Xeon)."]}